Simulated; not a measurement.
{"reaction": "Rh(EtCp)(CO)2 + H → Rh(cyclo[C(CH2CH2)CHCHCHCH])(CO)2 + H2", "what": "Abstraction in the gas: H takes H from C.", "abbreviations": {"EtCp": "ethylcyclopentadienyl, C7H9"}, "about": "One reaction of two uncharged molecules in the gas. The first is a precursor for atomic layer or chemical vapour deposition, a fragment of one or the product of its earlier exchanges, and the other a co-reactant, etchant, by-product or radical that it may meet. Such reactions run where doses overlap, and are only analogues of those on a surface. The reaction was listed by rule, so the same pair may react faster in another way, and its molecules may never have been made. Each is taken as a monomer, though some, such as BH3 and many of Al's, dimerise. Formulas show which atoms are joined, and no multiple bonds.", "method": {"program": "PySCF 2.15.1, in Gaussian basis sets with density fitting. Elements beyond Kr have scalar-relativistic core potentials, and lighter ones no relativity.", "search": "The learned potential OrbMol-v2 searched each molecule's shapes, conformers and spins. It sought the path from random guesses with the bonds half made, and by drawing the free molecules together, and followed each saddle down on both sides. Isomers of one complex are taken to interconvert freely.", "structures": "The lowest few forms of each molecule and the lowest path's saddles were relaxed in ωB97X-D3(BJ), in def2-TZVP with def2-SVP on C and H. So were that path's intermediates, and the reactants' complex and the deepest one where the potential binds them by over 34 kJ/mol, in one whole spin. That functional also gave the harmonic vibrations (by finite differences), the dipoles, the Mayer bond orders and the Hirshfeld charges, whose free atoms are spherical, spin-restricted Hartree–Fock ones.", "energies": "Single points on those structures in def2-TZVPD, with no counterpoise correction. ωB97M-V is the main method, and each molecule has the spin that is lowest in it. Open shells are unrestricted, and so is a singlet saddle, pair's complex or molecule with a partly filled d shell, where ωB97X-D3(BJ) finds that lower. Those states were tested for stability only in that functional, from which the others start. The d⁰ molecules of Cr, Ru and Os were tested too, unless a doubt says otherwise, but are taken as open shells only where all four functionals prefer that by 8 kJ/mol or more, since exact exchange favours it. Other singlet molecules are restricted and untested. r²SCAN has no exact exchange, and usually puts barriers too low. Spin–orbit coupling is left out, but for the levels of free O, OH and halogen atoms, which are from separate first-order PBE0 runs in our DFT code.", "thermal_terms": "Ideal gases at 1 bar, of rigid rotors with unscaled harmonic vibrations, each in one conformer. The entropy of modes under about 100 cm⁻¹ is damped by Grimme's formula. All the methods share these terms.", "rates": "Transition-state theory from the free reactants over each saddle, with Eckart's tunnelling. That is in series with their meeting, as hard spheres 5 Å across, and with the products' parting, by detailed balance with such a meeting (or for a single product, with its falling apart at kT/h). They're forward rates, in the limit of high pressure, with any complex in a steady state. An error of 10 kJ/mol changes one eightfold at 300 °C. The shared entropies' error can be tenfold too, and isn't in the spread."}, "known_errors": ["Against measurements on small molecules, ωB97M-V missed three of our five marks. Its reaction enthalpies are off by 7 kJ/mol on average (8%) in 27 cases with no transition metal, which passed, and by 20 (24%) in 14 with one, which missed. Its 16 rates of abstraction are off threefold on average, which passed. Its 12 other rates are off twentyfold, and their changes between like cases by 106%, which missed. The worst are its only two of transition metals: Ti(NMe2)4 with NH3 is ten million times too slow, for no known reason, and Fe(CO)4 with H2, which changes spin, 20,000 times too fast. Its 20 activation energies are off by 7 kJ/mol (42%), which missed. In that order CCSD(T), which lacks that Ti case, is off by 6%, 16%, elevenfold, eightfold and 21%. Four more cases have no calculated rate. Nearly all the rates are of silanes and germanes, and none is of Mo, W, Ru, Rh or Ir, nor of an exchange between centres, a silylation, an addition to an oxo or a transfer of O.", "In 47 random cases with a rate, most of them small, a separate search from other random starts gave one over ten times higher in 1 (2%), by 300,000 times, and over ten times lower in 2.", "DFT refines only the potential's lowest saddle for a stage, unless that fails. "], "molecules": {"Rh(EtCp)(CO)2": {"spin": "singlet", "reacting_bonds": ["C–H 1.10 Å, order 0.97"], "charges_e": ["Rh +0.21", "C -0.12"], "dipole_D": 2.66, "symmetry_number": 1}, "H": {"spin": "doublet", "dipole_D": 0.0, "symmetry_number": 1}, "Rh(cyclo[C(CH2CH2)CHCHCHCH])(CO)2": {"spin": "doublet", "charges_e": ["Rh +0.21"], "dipole_D": 2.63, "symmetry_number": 1}, "H2": {"spin": "singlet", "reacting_bonds": ["H–H 0.76 Å, order 1.00"], "dipole_D": 0.0, "symmetry_number": 2}}, "reaction_enthalpy_at_298_K_kJ_mol": {"ωB97M-V": -8.0, "PW6B95-D3(BJ)": -10.3, "PBE0-D3(BJ)": -6.2, "r²SCAN-D4": -26.3, "range": "20.1 kJ/mol, 158% of their mean size", "signs": "agree"}, "of_which_zero_point_kJ_mol": -13.6, "reaction_entropy_at_298_K_J_mol_K": 25.7, "ωB97M-V_reaction_free_energy_at_1_bar_kJ_mol": {"100 °C": -17.7, "200 °C": -20.8, "300 °C": -24.0, "400 °C": -27.4}, "paths": [{"whole_spin": "doublet", "tries": 224, "path": "The lowest found. A lower one may exist.", "stages": [{"saddle_between": "the reactants' complex and the products' complex, by descents on the potential, whose saddle is like this one", "imaginary_mode_cm-1": "1370i", "enthalpy_over_the_free_reactants_at_298_K_kJ_mol": {"ωB97M-V": 40.5, "PW6B95-D3(BJ)": 32.3, "PBE0-D3(BJ)": 28.4, "r²SCAN-D4": 11.7, "range": "28.8 kJ/mol, 102% of their mean size", "signs": "agree"}, "of_which_zero_point_kJ_mol": -7.1, "entropy_at_298_K_J_mol_K": -92.7, "parting": ["C–H 1.40 Å, order 0.43"], "forming": ["H–H 0.92 Å, order 0.57"], "charge_on_the_first_reactants_atoms_e": 0.03, "spin_on_them": 0.61, "structure_Å": "Rh 0.00 0.00 0.00; C -2.71 -2.25 1.38; H -3.55 -3.37 1.27; H -3.03 -1.63 0.53; H -3.01 -1.84 2.35; C -1.31 -2.80 1.29; H -1.14 -3.52 2.11; H -1.17 -3.35 0.35; C -0.23 -1.74 1.38; C -0.24 -0.57 2.20; H -1.07 -0.22 2.82; C 0.99 0.10 1.99; H 1.29 1.04 2.45; C 1.84 -0.72 1.15; H 2.86 -0.49 0.85; C 1.09 -1.85 0.78; H 1.41 -2.67 0.14; C -1.16 -0.44 -1.39; O -1.88 -0.73 -2.24; C 0.23 1.72 -0.68; O 0.38 2.78 -1.08; H -4.05 -4.14 1.19"}], "lowest_complexes_found": [{"what": "the reactants' complex", "enthalpy_over_the_free_reactants_at_298_K_kJ_mol": {"ωB97M-V": -106.9, "PW6B95-D3(BJ)": -104.6, "PBE0-D3(BJ)": -102.3, "r²SCAN-D4": -116.3, "range": "14.0 kJ/mol, 13% of their mean size", "signs": "agree"}, "entropy_at_298_K_J_mol_K": -86.4, "parting": ["C–H 1.10 Å, order 0.97"], "forming": ["H–H 2.78 Å, order 0.00"], "other_bonds_between_the_two": ["Rh–H 1.56 Å, order 0.85"], "charge_on_the_first_reactants_atoms_e": 0.08, "spin_on_them": 1.0}]}], "rates": {"°C": [100, 200, 300, 400], "log10_rate_constant_cm3_per_molecule_and_s": {"ωB97M-V": [-16.4, -15.2, -14.4, -13.8], "PW6B95-D3(BJ)": [-15.2, -14.3, -13.7, -13.2], "PBE0-D3(BJ)": [-14.7, -13.9, -13.3, -12.9], "r²SCAN-D4": [-12.4, -12.1, -11.8, -11.6], "range": [4.0, 3.1, 2.6, 2.2]}, "ωB97M-V_log10_chance_per_collision": [-7.7, -6.6, -5.9, -5.3], "ωB97M-V_limited_at_300_°C_by": "a saddle", "ωB97M-V_tunnelling_factor_at_the_highest_saddle": [3.8, 2.2, 1.7, 1.5]}, "run_times": ["search over shapes, conformers and spins, with the learned potential OrbMol-v2, 3 runs (2 to 21 atoms): 12 to 160 s each on 4 vCPUs (AMD EPYC, Intel Xeon).", "ωB97X-D3(BJ) relaxations and vibrations, and single points in four functionals, in PySCF (21 atoms): 4,668 s on 8 vCPUs (AMD EPYC).", "ωB97X-D3(BJ) relaxations and vibrations, and single points in four functionals, in PySCF, 2 runs (1 to 2 atoms): 3 to 8 s each on 4 vCPUs (AMD EPYC).", "ωB97X-D3(BJ) relaxations and vibrations, and single points in four functionals, in PySCF (20 atoms): 4,355 s on 16 vCPUs (AMD EPYC).", "search for a reaction's path, with the learned potential OrbMol-v2, 2 runs (22 atoms): 685 to 945 s each on 16 vCPUs (AMD EPYC).", "ωB97X-D3(BJ) saddle search and vibrations, and single points in four functionals, in PySCF (22 atoms): 2,994 s on 8 vCPUs (AMD EPYC).", "ωB97X-D3(BJ) relaxation of a complex, its vibrations, and single points in four functionals, in PySCF (22 atoms): 4,863 s on 8 vCPUs (AMD EPYC)."]}